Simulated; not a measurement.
{"material": "R-3m PdCoO₂(01-12) on Imma BaPbO₃(100)", "family": "metals on semiconductors and insulators", "design": {"substrate": "BaPbO3", "film": "PdCoO2", "fit": 1}, "method": "One abrupt interface between two stoichiometric slabs in vacuum, at 0 K, with the film strained to the substrate. Indices are on the axes of each space group's standard setting. Each crystal was relaxed beforehand in r²SCAN+rVV10 in VASP. The learned potential PET-MAD ranked its faces and endings, and with D3 chose the arrangement, and but for magnetic metals and some other magnets set the film's thinning and inner displacements and each slab's far face, which DFT holds as they are. r²SCAN+rVV10 in our DFT code (PAW, 480 eV, dipole correction) relaxed up to 6 Å on each side of the interface, and the same atoms of each slab alone, for up to three pairs of endings. The values are those of the pair with the highest work of separation less the cost of its two cuts, which is the potential's less what the bare slabs gain in DFT. Band edges are those of the unstrained bulk crystals in HSE06, plus any spin–orbit shift from r²SCAN in VASP, lined up by the atoms' potentials in each slab's middle, and followed to the interface along any field there.", "check_against_measurements": {"summary": "The barriers were compared with published measurements on 249 pairs, whatever face was measured and with a pair's two barriers related by its measured gap, and were 0.45 eV off for electrons and 0.53 for holes (root mean square), with the largest misses on wide gaps. Their differences between two substrates under one metal beat predicting none, though for electrons only narrowly without the gaps of over 5 eV, but those between two metals on one substrate didn't: they were 0.44 eV off against 0.38, though 70% of those measured at 0.2 eV or more had the right sign. The works were compared with those of 62 pairs, mostly from liquid drops on ceramics or glass and then raised by 28% (the median by which the solid metals' calculated surface energies exceed their liquids' measured surface tensions), and were 0.76 J/m² too high on average, most of all on nitrides, SiC and diamond, and their differences were worse than predicting none (1.04 against 0.54 J/m²). The dipole is unchecked. Where two metals' barriers were calculated to differ by 0.65 eV or more, the measured difference was typically a third of that, so a ranking of metals is the calculation's, and may not hold in real contacts. The 25 electron barriers that were calculated at 0.6 eV or less, with 1.5 eV or more for holes, were 0.5 eV too low on average. About a fifth of the library was added after this comparison: most of its magnets, ordered alloys and semimetals, every crystal of over 24 atoms, and those with Pr, Nd or a noble gas. Eleven electron barriers with those metals, seven of them Cr's, were then 0.77 eV off, or 0.43 without Cr on BN, which was 2.2 eV too low. Three more were stopped unfinished.", "properties": {"electron barrier": {"bar": "missed, with an error in a change of substrate of 0.63 eV, against a bar of 0.40 and 1.31 for predicting no change", "least_change_taken_as_resolved": "0.65 eV"}, "hole barrier": {"bar": "missed, with an error in a change of substrate of 0.80 eV, against a bar of 0.40 and 1.71 for predicting no change", "least_change_taken_as_resolved": "0.8 eV"}}, "failed": {"a barrier's change between two metals on one substrate": "an error of 0.44 eV, against a bar of 0.40 and 0.38 for predicting no change", "work of separation": "an error in a change of 1.04 J/m², against a bar of 0.45 and 0.54 for predicting no change"}}, "warnings": ["Spin–orbit coupling may close or invert BaPbO₃'s gap, which these edges don't allow for, so they may be out by a few tenths of an eV.", "Nothing tests how far the two crystals would react in time, or whether this interface could be grown. Other faces, endings or oxygen contents can give very different values."], "caution": "Some of these results are doubtful; see the notes after them.", "substrate": {"formula": "BaPbO3", "space_group": "Imma", "lattice_lengths_A": [6.028, 8.507, 6.11], "face": "(100)", "cells_in_the_ending": 1, "outer_planes_before_relaxing": "O₂, Ba₂Pb₂O₂ at 1.5 Å (the cut goes through a plane of O₄, and leaves it partly filled, with O₂)", "on_the_relaxed_bare_face": "each element's outermost atom lies at a depth of 0.0 Å for O, 1.1 Å for Ba and 1.2 Å for Pb", "hse06_gap_eV": 0.52, "r2scan_rvv10_gap_without_spin_orbit_coupling_eV": 0.3, "spin_orbit_coupling_included": true, "bare_ionisation_energy_eV": 7.08, "bare_electron_affinity_eV": 6.56}, "film": {"formula": "PdCoO2", "space_group": "R-3m", "lattice_lengths_A": [2.817, 2.817, 17.74], "face": "(01-12)", "cells_in_the_ending": 1, "outer_planes_before_relaxing": "O, PdCo at 0.5 Å, O at 1.1 Å, O at 2.4 Å", "on_the_relaxed_bare_face": "each element's outermost atom lies at a depth of 0.0 Å for O, 0.5 Å for Co and 0.6 Å for Pd", "note": "The lattice lengths are the unstrained crystal's, and the bare levels the strained film's.", "bare_work_function_eV": 5.07}, "fit": "3 cells of PdCoO₂(01-12) on 1 of BaPbO₃(100), with [01-1-1] along [001], in 52.0 Å² and 140 atoms; the film is strained by +0.7% and −0.4% in the plane and +0.0% along its normal", "values": {"electron_barrier_eV": -0.79, "hole_barrier_eV": 1.3, "work_of_separation_J_per_m2": 1.82, "shortest_distance_across_A": 1.77, "interface_dipole_eV": -0.7}, "standard_errors": {"electron_barrier_eV": 0.79, "hole_barrier_eV": 0.79, "interface_dipole_eV": 0.79}, "definitions": {"electron_barrier_eV": "The substrate's conduction edge less the Fermi level.", "hole_barrier_eV": "The Fermi level less the substrate's valence edge.", "work_of_separation_J_per_m2": "The energy to part the interface into two relaxed slabs, with the film still strained.", "shortest_distance_across_A": "The shortest distance between an atom of the substrate and one of the film.", "interface_dipole_eV": "How far joining raises the film's levels against the substrate's, from where a common vacuum level puts them.", "standard_errors": "Rough allowances for tied endings, a field in a slab, charge in r²SCAN's bands or a semimetal's gap on the k-mesh. They aren't statistical, and leave out the method's own error."}, "search": ["the learned potential PET-MAD, with D3's dispersion, relaxed 32 placings, and has a work of separation of 1.82 J/m² for this one", "BaPbO₃ ends, before relaxing and in one cell of its face, in O₂, Ba₂Pb₂O₂ at 1.5 Å (the cut goes through a plane of O₄, and leaves it partly filled, with O₂)", "PdCoO₂ ends, before relaxing and in one cell of its face, in O, PdCo at 0.5 Å, O at 1.1 Å, O at 2.4 Å"], "other_endings": [], "bonding": "shortest distance across 1.77 Å (Co–O, the film's atom first); contacts within 1.17 times their covalent radii and 0.7 Å of both atoms' shortest: Co–O 3.8 per nm² at 1.77–1.90 Å, Pd–O 3.8 per nm² at 2.04–2.06 Å, O–Ba 5.8 per nm² at 2.67–3.27 Å, Co–Pb 1.9 per nm² at 3.08 Å", "structure": {"cell_A": [[6.11, 0.0, 0.0], [0.0, 8.507, 0.0], [0.0, 0.0, 50.4]], "symbols": "O O Ba Ba Pb Pb O O O O O O Ba Ba Pb Pb O O O O O O Ba Ba Pb Pb O O O O O O Ba Ba Pb Pb O O O O O O Ba Ba Pb Pb O O O O O O Ba Ba Pb Pb O O O O O O Ba Ba Pb Pb O O O O O O Ba Ba Pb Pb O O O O O Co Pd O O Co Pd O O Co Pd O O Co Pd O O Co Pd O O Co Pd O O Co Pd O O Co Pd O O Co Pd O O Co Pd O O Co Pd O O Co Pd O O Co Pd O O Co Pd O O Co Pd O", "substrate_atoms": 80, "positions_from_the_learned_potential_A": [[4.92, 4.26, 7.66], [1.18, 0.0, 7.66], [6.08, 2.02, 8.78], [0.03, 6.27, 8.78], [2.86, 8.45, 8.83], [3.25, 4.19, 8.83], [3.39, 2.02, 8.91], [2.72, 6.28, 8.91], [1.67, 0.25, 10.57], [1.43, 3.95, 10.01], [4.68, 8.21, 10.02], [4.44, 4.49, 10.57], [3.08, 6.41, 11.84], [3.03, 2.15, 11.84], [0.01, 4.23, 11.82], [6.1, 8.48, 11.82], [0.39, 6.35, 11.76], [5.73, 2.1, 11.76], [4.58, 4.56, 13.34], [4.58, 8.2, 13.34], [1.53, 3.94, 13.34], [1.53, 0.31, 13.34], [0.03, 2.13, 14.85], [6.08, 6.38, 14.85], [3.06, 0.0, 14.85], [3.06, 4.25, 14.85], [3.46, 2.13, 14.85], [2.65, 6.38, 14.85], [1.53, 0.31, 16.36], [1.53, 3.94, 16.36], [4.58, 8.2, 16.36], [4.58, 4.56, 16.36], [3.08, 6.38, 17.86], [3.03, 2.13, 17.86], [0.0, 4.25, 17.86], [0.0, 0.0, 17.86], [0.41, 6.38, 17.86], [5.7, 2.13, 17.86], [4.58, 4.56, 19.37], [4.58, 8.2, 19.37], [1.53, 3.94, 19.37], [1.53, 0.31, 19.37], [0.03, 2.13, 20.88], [6.08, 6.38, 20.88], [3.06, 0.0, 20.88], [3.06, 4.25, 20.88], [3.46, 2.13, 20.88], [2.65, 6.38, 20.88], [1.53, 0.31, 22.39], [1.53, 3.94, 22.39], [4.58, 8.2, 22.39], [4.58, 4.56, 22.39], [3.08, 6.38, 23.89], [3.03, 2.13, 23.89], [0.0, 4.25, 23.89], [0.0, 0.0, 23.89], [0.41, 6.38, 23.89], [5.7, 2.13, 23.89], [4.58, 4.56, 25.4], [4.58, 8.2, 25.4], [1.53, 3.94, 25.4], [1.53, 0.31, 25.4], [0.03, 2.08, 26.73], [6.08, 6.4, 26.85], [3.09, 8.5, 26.94], [3.04, 4.28, 26.91], [3.33, 2.17, 26.94], [2.62, 6.37, 26.84], [1.63, 0.12, 28.54], [1.49, 4.19, 28.53], [4.62, 8.01, 28.5], [4.43, 4.8, 28.58], [2.83, 6.46, 29.83], [2.85, 2.14, 29.83], [5.93, 4.07, 29.87], [5.98, 0.26, 30.09], [0.26, 5.83, 30.98], [5.29, 2.13, 29.14], [4.18, 0.04, 31.49], [0.46, 2.59, 31.2], [3.41, 4.25, 42.74], [4.44, 2.83, 42.2], [1.53, 4.25, 42.17], [5.66, 4.25, 41.76], [4.07, 2.84, 40.4], [5.2, 4.25, 39.9], [2.14, 2.84, 39.87], [0.22, 2.84, 39.36], [4.71, 4.25, 38.07], [5.84, 2.84, 37.54], [2.79, 4.25, 37.54], [0.87, 4.26, 37.0], [5.37, 2.84, 35.72], [0.38, 4.26, 35.16], [3.44, 2.83, 35.21], [1.53, 2.85, 34.69], [5.98, 4.25, 33.33], [1.07, 2.84, 32.84], [4.03, 4.26, 32.9], [2.17, 4.25, 32.27], [3.41, 7.09, 42.74], [4.44, 5.67, 42.2], [1.53, 7.09, 42.17], [5.66, 7.09, 41.76], [4.07, 5.67, 40.4], [5.2, 7.09, 39.9], [2.14, 5.67, 39.87], [0.22, 5.67, 39.36], [4.71, 7.09, 38.07], [5.84, 5.67, 37.54], [2.79, 7.09, 37.54], [0.87, 7.09, 37.0], [5.35, 5.68, 35.71], [0.37, 7.08, 35.16], [3.41, 5.69, 35.17], [1.5, 5.67, 34.6], [5.98, 7.08, 33.34], [0.99, 5.66, 32.72], [4.02, 7.05, 32.91], [2.13, 7.08, 32.34], [3.41, 1.42, 42.74], [4.44, 8.51, 42.2], [1.53, 1.42, 42.17], [5.66, 1.42, 41.76], [4.07, 0.0, 40.4], [5.2, 1.42, 39.9], [2.14, 0.0, 39.87], [0.22, 0.0, 39.36], [4.71, 1.42, 38.07], [5.84, 0.0, 37.54], [2.79, 1.42, 37.54], [0.87, 1.42, 37.02], [5.35, 8.51, 35.73], [0.39, 1.42, 35.2], [3.41, 8.5, 35.24], [1.5, 8.5, 34.68], [6.02, 1.43, 33.39], [1.08, 8.51, 32.85], [4.06, 1.47, 32.97], [2.19, 1.43, 32.43]], "relaxed_positions_A": [[4.92, 4.26, 7.66], [1.18, 0.0, 7.66], [6.08, 2.02, 8.78], [0.03, 6.27, 8.78], [2.86, 8.45, 8.83], [3.25, 4.19, 8.83], [3.39, 2.02, 8.91], [2.72, 6.28, 8.91], [1.67, 0.25, 10.57], [1.43, 3.95, 10.01], [4.68, 8.21, 10.02], [4.44, 4.49, 10.57], [3.08, 6.41, 11.84], [3.03, 2.15, 11.84], [0.01, 4.23, 11.82], [6.1, 8.48, 11.82], [0.39, 6.35, 11.76], [5.73, 2.1, 11.76], [4.58, 4.56, 13.34], [4.58, 8.2, 13.34], [1.53, 3.94, 13.34], [1.53, 0.31, 13.34], [0.03, 2.13, 14.85], [6.08, 6.38, 14.85], [3.06, 0.0, 14.85], [3.06, 4.25, 14.85], [3.46, 2.13, 14.85], [2.65, 6.38, 14.85], [1.53, 0.31, 16.36], [1.53, 3.94, 16.36], [4.58, 8.2, 16.36], [4.58, 4.56, 16.36], [3.08, 6.38, 17.86], [3.03, 2.13, 17.86], [0.0, 4.25, 17.86], [0.0, 0.0, 17.86], [0.41, 6.38, 17.86], [5.7, 2.13, 17.86], [4.58, 4.56, 19.37], [4.58, 8.2, 19.37], [1.53, 3.94, 19.37], [1.53, 0.31, 19.37], [0.03, 2.13, 20.88], [6.08, 6.38, 20.88], [3.06, 0.0, 20.88], [3.06, 4.25, 20.88], [3.46, 2.13, 20.88], [2.65, 6.38, 20.88], [1.53, 0.31, 22.39], [1.53, 3.94, 22.39], [4.58, 8.2, 22.39], [4.58, 4.56, 22.39], [3.08, 6.38, 23.89], [3.03, 2.13, 23.89], [0.0, 4.25, 23.89], [0.0, 0.0, 23.89], [0.41, 6.38, 23.89], [5.7, 2.13, 23.89], [4.58, 4.56, 25.4], [4.58, 8.2, 25.4], [1.53, 3.94, 25.4], [1.53, 0.31, 25.4], [0.02, 2.1, 26.73], [6.07, 6.4, 26.85], [3.08, 8.49, 26.94], [3.04, 4.28, 26.91], [3.32, 2.17, 26.92], [2.62, 6.37, 26.81], [1.61, 0.11, 28.52], [1.5, 4.19, 28.53], [4.6, 8.02, 28.48], [4.44, 4.81, 28.56], [2.81, 6.46, 29.82], [2.84, 2.13, 29.82], [5.94, 4.08, 29.88], [5.96, 0.27, 30.06], [0.27, 5.84, 30.99], [5.29, 2.14, 29.13], [4.23, 0.03, 31.53], [0.43, 2.58, 31.22], [3.43, 4.25, 42.75], [4.47, 2.83, 42.21], [1.55, 4.25, 42.18], [5.68, 4.25, 41.76], [4.1, 2.83, 40.41], [5.23, 4.25, 39.9], [2.17, 2.83, 39.87], [0.25, 2.83, 39.36], [4.74, 4.25, 38.07], [5.87, 2.83, 37.54], [2.81, 4.25, 37.54], [0.89, 4.25, 37.01], [5.39, 2.83, 35.72], [0.41, 4.25, 35.17], [3.46, 2.84, 35.22], [1.55, 2.84, 34.7], [6.02, 4.24, 33.35], [1.09, 2.82, 32.84], [4.05, 4.25, 32.9], [2.19, 4.25, 32.23], [3.43, 7.08, 42.75], [4.47, 5.66, 42.21], [1.55, 7.08, 42.18], [5.68, 7.08, 41.76], [4.1, 5.67, 40.41], [5.23, 7.08, 39.9], [2.17, 5.67, 39.87], [0.25, 5.67, 39.36], [4.74, 7.08, 38.07], [5.87, 5.67, 37.54], [2.81, 7.08, 37.54], [0.89, 7.08, 37.01], [5.37, 5.66, 35.71], [0.4, 7.07, 35.17], [3.44, 5.67, 35.18], [1.53, 5.66, 34.61], [6.01, 7.08, 33.36], [1.02, 5.66, 32.73], [4.05, 7.03, 32.92], [2.16, 7.08, 32.33], [3.43, 1.41, 42.75], [4.47, 8.5, 42.21], [1.55, 1.41, 42.18], [5.68, 1.41, 41.76], [4.1, -0.01, 40.41], [5.23, 1.41, 39.9], [2.17, -0.0, 39.87], [0.25, -0.0, 39.36], [4.74, 1.41, 38.07], [5.87, -0.0, 37.54], [2.81, 1.41, 37.54], [0.9, 1.41, 37.03], [5.38, 8.5, 35.73], [0.42, 1.42, 35.2], [3.45, 8.49, 35.24], [1.53, 8.49, 34.69], [6.05, 1.41, 33.41], [1.1, 8.5, 32.87], [4.08, 1.46, 32.98], [2.21, 1.41, 32.41]], "largest_force_eV_per_A": 0.017}, "notes_on_the_results": {"known_limit": "Against measurements of liquid metals on crystals with a gap, this method's works of separation did worse than predicting no change. They are those of ideal, clean faces, and can be many times the measured ones, above all on diamond, SiC and nitrides. Our DFT code often warns that a k-mesh, which is shifted off Γ, lacks the crystal's symmetry. For 107 bulk crystals with that warning, the HSE06 gaps were within 0.1 eV of VASP's. Its effect on the slabs is untested. ", "warnings": ["BaPbO₃'s bare levels, and so the dipole, are those of its partly filled plane, and may be far from a real surface's. So may the line-up, where the crystals hardly bond.", "The Fermi level has reached r²SCAN's own conduction band, whose carriers hold it back, so the barriers are less sure. The edges are read just behind the relaxed atoms.", "A negative barrier's size isn't reliable, since the edges were corrected after the charge had settled, and the k-mesh misses the band's extremum. It means that there is little or no barrier, and that the other is about the gap.", "The joined cell has rearranged, moving an atom of O in BaPbO₃ by 1.8 Å, and another search could end elsewhere.", "The crystals have begun to react or mix, and the values include that. These atoms have lost at least half of their shortest bonds to their own crystal, and are bonded to the other: 1 O of BaPbO₃ (from Pb to Co)."]}, "run_times": ["structure search with the learned potential PET-MAD and D3 (140 atoms): 362 s on 16 vCPUs (AMD EPYC).", "r²SCAN+rVV10 potentials and edges of a bulk crystal in our DFT code (10 atoms): 17 s on 16 vCPUs (AMD EPYC).", "HSE06 band edges of a bulk crystal in our DFT code (10 atoms): 14 s on 16 vCPUs (Intel Xeon).", "r²SCAN+rVV10 relaxation of a slab in our DFT code, 3 runs (60 to 140 atoms): 75 to 618 s each on 16 vCPUs (AMD EPYC, Intel Xeon).", "r²SCAN+rVV10 single point of a slab in our DFT code, 3 runs (60 to 140 atoms): 50 to 488 s each on 16 vCPUs (AMD EPYC)."]}